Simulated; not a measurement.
{"series": "Thermal ALD from Mo(N(CH3)2)4 and O3 and then H2", "what_changes": "the film or its face", "about": "These values are gathered from the members' own records, and the series may have further members that aren't given here. A pair of members is compared in the methods that have both. The methods disagree on it if two put it in opposite orders, each by more than any stated margin, and it's otherwise too close to tell if one is within that margin. Signs are counted likewise. A percentage is null where the mean size is within the margin. Agreement between methods doesn't show that they're right.", "quantities": [{"quantity": "the lowest temperature at which the film grows, limited or not, in K", "methods_and_checks": ["Our own mean-field simulations of thermal ALD on one face of the film, every 25 °C from 50 to 650 °C, with rate constants from plane-wave DFT: rev-vdW-DF2's structures and vibrations, and each functional's single points. Doses are 10 Pa of the precursor for 2 s and 100 Pa of each co-reactant for 10 s. optB88-vdW is close kin to rev-vdW-DF2, and RPBE has no dispersion, which can give a molecule a false barrier to landing. The model has only the film's own surface and buries free carbon only where a quantity says so, so it can miss the decomposition that ends a real window. It assumes that by-products never return, so that an uphill cycle can run, that a dose of Si or B limits itself, and that just one layer of a compound film can react in a cycle, and mixes freely. It also assumes that H and a co-reactant's own species don't crowd the precursor's, though in DFT's layers they do. Many windows rest on that, so a note gives rev-vdW-DF2's value with shared crowding where it differs. Each cycle has its own list of steps, whose choice can change a carbon-bearing precursor's growth hundreds of times, and decide whether there is any. A full layer can jam, since a step's products need their whole size in it, which can give a false lack of growth. Growth can be very sensitive to those sizes: making one residue 7% smaller cut one cycle's a hundredfold, and giving fragments that differ only in H their own sizes, in place of one, moved some onsets by over 200 K, in several functionals alike. Growth counts as the film's where it's near its composition, the precursor doesn't go on depositing with its residues, and no one foreign solid stays favoured, with over one atom a nm² of its foreign elements on the face, through all the doses (in unlimited growth, the precursor's) of the last cycle, or of most of the last ones where they swing. One usually is after some dose, so a real film may be impure. Growth doesn't count as self-limited where a longer dose of the precursor, or of a co-reactant with Al or Zn, was found to raise the deposit steeply, to several layers. All four functionals put every checked deposition from a halide, a carbonyl or RuO4 too far uphill, by about half of its enthalpy's mean size, so a lack of growth, or etching, may be false even where they agree. This model missed our pass mark against published processes (70% of each outcome right, and temperatures within 50 K, better than guessing their median and 75% in order). So did an earlier version, whose cases guided its changes. It ran at its own doses, on flat faces, and is fitted to no case, but wasn't built blind to any. Growth counted, self-limited or not, at any temperature that the paper tried, unless one foreign solid stayed favoured. The figures are rev-vdW-DF2's. Its new cases are too few for a pass. Of 6 processes that grew the metal, it grew it in 3, but all of those are just old cases with one more dose. In 6 that grew an oxide or a nitride, it grew no metal, but nothing else either. For 7 precursors, its temperatures of decomposition were a mean 219 K from the published ones (42% of the absolute temperature; +162 K with its sign), or 120 K (23%; +40 K) if their carbon can become graphite, against 85 K for guessing their median. Many of the published ones are only upper bounds, and one is disputed. On the old cases, which are no test of the changes, it grew the metal in 19 of the 24 that did (RPBE in 4, and rev-vdW-DF2 in 2 if every adsorbate crowds every other), and wrongly in 3 of the 11 that didn't. It was off by 78 K (16%; +58 K) in 18 lowest reported temperatures of growth, against 47 K for guessing, and by 267 K (50%; +255 K) in 8 of decomposition, or 126 K (24%; +37 K) with graphite, against 86 K. Temperatures outside 50 to 650 °C count as those ends, and without graphite 9 of the 15 precursors didn't decompose below 650 °C. Most of the processes that grew the metal burn the ligands of Ru, Rh or Ir, and none confirms the model's growth from a chloride, or of a silicide or an aluminide. The model also missed our pass mark on published processes for Co, Cu, Ni, Pt, W and four nitrides, with no silicide or aluminide among them. They were listed beforehand, but the model was then changed after runs on closely related cycles, and a few weren't calculated. In rev-vdW-DF2 it grew the metal in 13 of 15 that did (7 if every adsorbate crowds every other, and 4 in RPBE), though two of those were only a Cu precursor's own decomposition. The count stayed at 13 until more of nitrogen's steps were added, which made it 14, but that came after these results had been seen, so the gain is no test. It grew the metal in just 2 of 12 more that had been set aside as poorer tests. It grew a conducting nitride in 2 of 10 that did, and only from 450 °C. Of 28 that gave an oxide, another nitride or nothing, it wrongly grew the conductor in 11 (4 with that crowding), and nothing in 14. With O₂ or O₃ as the only co-reactant, all 12 processes of Co, Cu, Ni and W really gave oxides, but it gave the metal in 7. It was off by a mean 122 K (23% of the absolute temperature; +89 K with its sign) in 11 lowest reported temperatures of growth, most of all on the nitrides, against 79 K for guessing their median. In 11 temperatures of decomposition, many only bounds and none on Cu or Ni, it was off by 264 K (51%; +264 K), or 135 K (26%; +84 K) with graphite, against 66 K. Those figures count as 650 °C the 2 that didn't grow below that, and the 7 that didn't decompose (1 with graphite)."], "members": [{"member": "Mo(110)", "note": "None up to 923 K in RPBE. With shared crowding, none. At 450 °C rev-vdW-DF2 favours solid MoC after Mo(N(CH3)2)4, by 0.34 eV an atom; and MoO2 after O3, by 1.62 eV an atom. The model keeps such atoms on top, for another dose to remove, so a real film may be less pure, or that solid. The precursor's carbon has no sink in the model's main runs, so any that stays shuts the face, and limits the growth by assumption. A lack of deposition by the precursor alone, or a window's upper end, is therefore no sign that it's stable. In the other limit, if its carbon can also become graphite with no barrier, which may be too easy, the precursor alone first goes on depositing at 525 °C in rev-vdW-DF2. Only bare C atoms and chains become graphite, so any other fragments can jam the face, and delay that by over 100 K. Near or below the simulated amounts of O*, DFT's layers rebuild the face or react, so their saturation is unsure, and a real face may go on reacting.", "rev-vdW-DF2": 723.0, "r²SCAN+rVV10": 823.0, "optB88-vdW": 698.0}, {"member": "Mo(111)", "note": "None up to 923 K in RPBE. With shared crowding, 898 K. The cycles already deposit from 573 K in rev-vdW-DF2 (solid MoO2), 623 K in r²SCAN+rVV10 (solid MoO2) and 598 K in optB88-vdW (solid MoO2), and only the favouring of that solid keeps this from counting. How much of it would form wasn't calculated. At 375 °C rev-vdW-DF2 favours solid MoC after Mo(N(CH3)2)4, by 0.30 eV an atom; and MoO2 after O3, by 1.54 eV an atom. The model keeps such atoms on top, for another dose to remove, so a real film may be less pure, or that solid. The precursor's carbon has no sink in the model's main runs, so any that stays shuts the face, and limits the growth by assumption. A lack of deposition by the precursor alone, or a window's upper end, is therefore no sign that it's stable. In the other limit, if its carbon can also become graphite with no barrier, which may be too easy, the precursor alone first goes on depositing at 225 °C in rev-vdW-DF2. Only bare C atoms and chains become graphite, so any other fragments can jam the face, and delay that by over 100 K. MoO3 leaves as fast as its vapour pressure in the model allows at 625 to 650 °C in rev-vdW-DF2; 300 to 375 °C in RPBE. That rate is an upper bound, and the pressure can be several powers of ten off, so any etching, onset or end of growth there is unsure. Up to 400 °C the film is etched as MoO3 in only some functionals (325 to 400 °C in RPBE), so that may be their error. At 325 °C that gas's vapour pressure is about 1e-17 Pa in rev-vdW-DF2, 1e-21 Pa in r²SCAN+rVV10, 1e-19 Pa in optB88-vdW and 1e-6 Pa in RPBE. Near or below the simulated amounts of N* and O*, DFT's layers rebuild the face or react, so their saturation is unsure, and a real face may go on reacting.", "rev-vdW-DF2": 623.0, "r²SCAN+rVV10": 648.0, "optB88-vdW": 648.0}, {"member": "Mo(321)", "note": "None up to 923 K in RPBE. With shared crowding, none. The cycles already deposit from 598 K in rev-vdW-DF2 (solid MoO2), 623 K in r²SCAN+rVV10 (solid MoO2) and 623 K in optB88-vdW (solid MoO2), and only the favouring of that solid keeps this from counting. How much of it would form wasn't calculated. At 375 °C rev-vdW-DF2 favours solid MoC after Mo(N(CH3)2)4, by 0.31 eV an atom; and MoO2 after O3, by 1.68 eV an atom; and MoO2 after H2, by 0.40 eV an atom. The model keeps such atoms on top, for another dose to remove, so a real film may be less pure, or that solid. In the model all sites are alike, and each fragment and top has the best place that was found, so on this face every site can act as the step's edge, and the terraces have no paths of their own. The precursor's carbon has no sink in the model's main runs, so any that stays shuts the face, and limits the growth by assumption. A lack of deposition by the precursor alone, or a window's upper end, is therefore no sign that it's stable. In the other limit, if its carbon can also become graphite with no barrier, which may be too easy, the precursor alone first goes on depositing at 300 °C in rev-vdW-DF2. Only bare C atoms and chains become graphite, so any other fragments can jam the face, and delay that by over 100 K. MoO3 leaves as fast as its vapour pressure in the model allows at 350 °C in RPBE. That rate is an upper bound, and the pressure can be several powers of ten off, so any etching, onset or end of growth there is unsure. Up to 400 °C the film is etched as MoO3 in only some functionals (350 °C in RPBE), so that may be their error. At 350 °C that gas's vapour pressure is about 1e-16 Pa in rev-vdW-DF2, 1e-20 Pa in r²SCAN+rVV10, 1e-17 Pa in optB88-vdW and 1e-5 Pa in RPBE. Near or below the simulated amounts of C* and O*, DFT's layers rebuild the face or react, so their saturation is unsure, and a real face may go on reacting.", "rev-vdW-DF2": 623.0, "r²SCAN+rVV10": 673.0, "optB88-vdW": 648.0}], "agreement": {"margin": 25.0, "all methods": {"on_each_member's_sign": {"agree": 3, "disagree": 0}, "on_each_pair's_order": {"agree": 2, "disagree": 0, "too_close_to_tell": 1}}, "r²SCAN+rVV10 against rev-vdW-DF2": {"on_each_member's_sign": {"agree": 3, "disagree": 0}, "on_each_pair's_order": {"agree": 2, "disagree": 0, "too_close_to_tell": 1}, "mean_difference": 58.3, "mean_absolute_difference_as_percent_of_the_mean_size": 8.9, "mean_absolute_difference_in_changes_between_members_as_percent_of_their_mean_size": 75.0}, "optB88-vdW against rev-vdW-DF2": {"on_each_member's_sign": {"agree": 3, "disagree": 0}, "on_each_pair's_order": {"agree": 2, "disagree": 0, "too_close_to_tell": 1}, "mean_difference": 8.33, "mean_absolute_difference_as_percent_of_the_mean_size": 3.8, "mean_absolute_difference_in_changes_between_members_as_percent_of_their_mean_size": 50.0}}}, {"quantity": "the lowest temperature at which one dose of the precursor by itself leaves a C atom a nm² in broken ligands, in K", "methods_and_checks": ["Our own mean-field simulations of thermal ALD on one face of the film, every 25 °C from 50 to 650 °C, with rate constants from plane-wave DFT: rev-vdW-DF2's structures and vibrations, and each functional's single points. Doses are 10 Pa of the precursor for 2 s and 100 Pa of each co-reactant for 10 s. optB88-vdW is close kin to rev-vdW-DF2, and RPBE has no dispersion, which can give a molecule a false barrier to landing. The model has only the film's own surface and buries free carbon only where a quantity says so, so it can miss the decomposition that ends a real window. It assumes that by-products never return, so that an uphill cycle can run, that a dose of Si or B limits itself, and that just one layer of a compound film can react in a cycle, and mixes freely. It also assumes that H and a co-reactant's own species don't crowd the precursor's, though in DFT's layers they do. Many windows rest on that, so a note gives rev-vdW-DF2's value with shared crowding where it differs. Each cycle has its own list of steps, whose choice can change a carbon-bearing precursor's growth hundreds of times, and decide whether there is any. A full layer can jam, since a step's products need their whole size in it, which can give a false lack of growth. Growth can be very sensitive to those sizes: making one residue 7% smaller cut one cycle's a hundredfold, and giving fragments that differ only in H their own sizes, in place of one, moved some onsets by over 200 K, in several functionals alike. Growth counts as the film's where it's near its composition, the precursor doesn't go on depositing with its residues, and no one foreign solid stays favoured, with over one atom a nm² of its foreign elements on the face, through all the doses (in unlimited growth, the precursor's) of the last cycle, or of most of the last ones where they swing. One usually is after some dose, so a real film may be impure. Growth doesn't count as self-limited where a longer dose of the precursor, or of a co-reactant with Al or Zn, was found to raise the deposit steeply, to several layers. All four functionals put every checked deposition from a halide, a carbonyl or RuO4 too far uphill, by about half of its enthalpy's mean size, so a lack of growth, or etching, may be false even where they agree. This model missed our pass mark against published processes (70% of each outcome right, and temperatures within 50 K, better than guessing their median and 75% in order). So did an earlier version, whose cases guided its changes. It ran at its own doses, on flat faces, and is fitted to no case, but wasn't built blind to any. Growth counted, self-limited or not, at any temperature that the paper tried, unless one foreign solid stayed favoured. The figures are rev-vdW-DF2's. Its new cases are too few for a pass. Of 6 processes that grew the metal, it grew it in 3, but all of those are just old cases with one more dose. In 6 that grew an oxide or a nitride, it grew no metal, but nothing else either. For 7 precursors, its temperatures of decomposition were a mean 219 K from the published ones (42% of the absolute temperature; +162 K with its sign), or 120 K (23%; +40 K) if their carbon can become graphite, against 85 K for guessing their median. Many of the published ones are only upper bounds, and one is disputed. On the old cases, which are no test of the changes, it grew the metal in 19 of the 24 that did (RPBE in 4, and rev-vdW-DF2 in 2 if every adsorbate crowds every other), and wrongly in 3 of the 11 that didn't. It was off by 78 K (16%; +58 K) in 18 lowest reported temperatures of growth, against 47 K for guessing, and by 267 K (50%; +255 K) in 8 of decomposition, or 126 K (24%; +37 K) with graphite, against 86 K. Temperatures outside 50 to 650 °C count as those ends, and without graphite 9 of the 15 precursors didn't decompose below 650 °C. Most of the processes that grew the metal burn the ligands of Ru, Rh or Ir, and none confirms the model's growth from a chloride, or of a silicide or an aluminide. The model also missed our pass mark on published processes for Co, Cu, Ni, Pt, W and four nitrides, with no silicide or aluminide among them. They were listed beforehand, but the model was then changed after runs on closely related cycles, and a few weren't calculated. In rev-vdW-DF2 it grew the metal in 13 of 15 that did (7 if every adsorbate crowds every other, and 4 in RPBE), though two of those were only a Cu precursor's own decomposition. The count stayed at 13 until more of nitrogen's steps were added, which made it 14, but that came after these results had been seen, so the gain is no test. It grew the metal in just 2 of 12 more that had been set aside as poorer tests. It grew a conducting nitride in 2 of 10 that did, and only from 450 °C. Of 28 that gave an oxide, another nitride or nothing, it wrongly grew the conductor in 11 (4 with that crowding), and nothing in 14. With O₂ or O₃ as the only co-reactant, all 12 processes of Co, Cu, Ni and W really gave oxides, but it gave the metal in 7. It was off by a mean 122 K (23% of the absolute temperature; +89 K with its sign) in 11 lowest reported temperatures of growth, most of all on the nitrides, against 79 K for guessing their median. In 11 temperatures of decomposition, many only bounds and none on Cu or Ni, it was off by 264 K (51%; +264 K), or 135 K (26%; +84 K) with graphite, against 66 K. Those figures count as 650 °C the 2 that didn't grow below that, and the 7 that didn't decompose (1 with graphite)."], "members": [{"member": "Mo(110)", "note": "Perhaps lower in rev-vdW-DF2, r²SCAN+rVV10, optB88-vdW and RPBE. The precursor's carbon has no sink in the model's main runs, so any that stays shuts the face, and limits the growth by assumption. A lack of deposition by the precursor alone, or a window's upper end, is therefore no sign that it's stable. In the other limit, if its carbon can also become graphite with no barrier, which may be too easy, the precursor alone first goes on depositing at 525 °C in rev-vdW-DF2. Only bare C atoms and chains become graphite, so any other fragments can jam the face, and delay that by over 100 K.", "rev-vdW-DF2": 323.0, "r²SCAN+rVV10": 323.0, "optB88-vdW": 323.0, "RPBE": 323.0}, {"member": "Mo(111)", "note": "Perhaps lower in rev-vdW-DF2, r²SCAN+rVV10, optB88-vdW and RPBE. The precursor's carbon has no sink in the model's main runs, so any that stays shuts the face, and limits the growth by assumption. A lack of deposition by the precursor alone, or a window's upper end, is therefore no sign that it's stable. In the other limit, if its carbon can also become graphite with no barrier, which may be too easy, the precursor alone first goes on depositing at 225 °C in rev-vdW-DF2. Only bare C atoms and chains become graphite, so any other fragments can jam the face, and delay that by over 100 K. Near or below the simulated amounts of N*, DFT's layers rebuild the face or react, so their saturation is unsure, and a real face may go on reacting.", "rev-vdW-DF2": 323.0, "r²SCAN+rVV10": 323.0, "optB88-vdW": 323.0, "RPBE": 323.0}, {"member": "Mo(321)", "note": "Perhaps lower in rev-vdW-DF2, r²SCAN+rVV10, optB88-vdW and RPBE. In the model all sites are alike, and each fragment and top has the best place that was found, so on this face every site can act as the step's edge, and the terraces have no paths of their own. The precursor's carbon has no sink in the model's main runs, so any that stays shuts the face, and limits the growth by assumption. A lack of deposition by the precursor alone, or a window's upper end, is therefore no sign that it's stable. In the other limit, if its carbon can also become graphite with no barrier, which may be too easy, the precursor alone first goes on depositing at 300 °C in rev-vdW-DF2. Only bare C atoms and chains become graphite, so any other fragments can jam the face, and delay that by over 100 K. Near or below the simulated amounts of C*, DFT's layers rebuild the face or react, so their saturation is unsure, and a real face may go on reacting.", "rev-vdW-DF2": 323.0, "r²SCAN+rVV10": 323.0, "optB88-vdW": 323.0, "RPBE": 323.0}], "agreement": {"margin": 25.0, "all methods but RPBE": {"on_each_member's_sign": {"agree": 3, "disagree": 0}, "on_each_pair's_order": {"agree": 0, "disagree": 0, "too_close_to_tell": 3}}, "all methods": {"on_each_member's_sign": {"agree": 3, "disagree": 0}, "on_each_pair's_order": {"agree": 0, "disagree": 0, "too_close_to_tell": 3}}, "r²SCAN+rVV10 against rev-vdW-DF2": {"on_each_member's_sign": {"agree": 3, "disagree": 0}, "on_each_pair's_order": {"agree": 0, "disagree": 0, "too_close_to_tell": 3}, "mean_difference": 0.0, "mean_absolute_difference_as_percent_of_the_mean_size": 0.0, "mean_absolute_difference_in_changes_between_members_as_percent_of_their_mean_size": null}, "optB88-vdW against rev-vdW-DF2": {"on_each_member's_sign": {"agree": 3, "disagree": 0}, "on_each_pair's_order": {"agree": 0, "disagree": 0, "too_close_to_tell": 3}, "mean_difference": 0.0, "mean_absolute_difference_as_percent_of_the_mean_size": 0.0, "mean_absolute_difference_in_changes_between_members_as_percent_of_their_mean_size": null}, "RPBE against rev-vdW-DF2": {"on_each_member's_sign": {"agree": 3, "disagree": 0}, "on_each_pair's_order": {"agree": 0, "disagree": 0, "too_close_to_tell": 3}, "mean_difference": 0.0, "mean_absolute_difference_as_percent_of_the_mean_size": 0.0, "mean_absolute_difference_in_changes_between_members_as_percent_of_their_mean_size": null}}}, {"quantity": "the lowest temperature at which the precursor by itself goes on depositing if its carbon can also become graphite with no barrier, in K", "methods_and_checks": ["Our own mean-field simulations of thermal ALD on one face of the film, every 25 °C from 50 to 650 °C, with rate constants from plane-wave DFT: rev-vdW-DF2's structures and vibrations, and each functional's single points. Doses are 10 Pa of the precursor for 2 s and 100 Pa of each co-reactant for 10 s. optB88-vdW is close kin to rev-vdW-DF2, and RPBE has no dispersion, which can give a molecule a false barrier to landing. The model has only the film's own surface and buries free carbon only where a quantity says so, so it can miss the decomposition that ends a real window. It assumes that by-products never return, so that an uphill cycle can run, that a dose of Si or B limits itself, and that just one layer of a compound film can react in a cycle, and mixes freely. It also assumes that H and a co-reactant's own species don't crowd the precursor's, though in DFT's layers they do. Many windows rest on that, so a note gives rev-vdW-DF2's value with shared crowding where it differs. Each cycle has its own list of steps, whose choice can change a carbon-bearing precursor's growth hundreds of times, and decide whether there is any. A full layer can jam, since a step's products need their whole size in it, which can give a false lack of growth. Growth can be very sensitive to those sizes: making one residue 7% smaller cut one cycle's a hundredfold, and giving fragments that differ only in H their own sizes, in place of one, moved some onsets by over 200 K, in several functionals alike. Growth counts as the film's where it's near its composition, the precursor doesn't go on depositing with its residues, and no one foreign solid stays favoured, with over one atom a nm² of its foreign elements on the face, through all the doses (in unlimited growth, the precursor's) of the last cycle, or of most of the last ones where they swing. One usually is after some dose, so a real film may be impure. Growth doesn't count as self-limited where a longer dose of the precursor, or of a co-reactant with Al or Zn, was found to raise the deposit steeply, to several layers. All four functionals put every checked deposition from a halide, a carbonyl or RuO4 too far uphill, by about half of its enthalpy's mean size, so a lack of growth, or etching, may be false even where they agree. This model missed our pass mark against published processes (70% of each outcome right, and temperatures within 50 K, better than guessing their median and 75% in order). So did an earlier version, whose cases guided its changes. It ran at its own doses, on flat faces, and is fitted to no case, but wasn't built blind to any. Growth counted, self-limited or not, at any temperature that the paper tried, unless one foreign solid stayed favoured. The figures are rev-vdW-DF2's. Its new cases are too few for a pass. Of 6 processes that grew the metal, it grew it in 3, but all of those are just old cases with one more dose. In 6 that grew an oxide or a nitride, it grew no metal, but nothing else either. For 7 precursors, its temperatures of decomposition were a mean 219 K from the published ones (42% of the absolute temperature; +162 K with its sign), or 120 K (23%; +40 K) if their carbon can become graphite, against 85 K for guessing their median. Many of the published ones are only upper bounds, and one is disputed. On the old cases, which are no test of the changes, it grew the metal in 19 of the 24 that did (RPBE in 4, and rev-vdW-DF2 in 2 if every adsorbate crowds every other), and wrongly in 3 of the 11 that didn't. It was off by 78 K (16%; +58 K) in 18 lowest reported temperatures of growth, against 47 K for guessing, and by 267 K (50%; +255 K) in 8 of decomposition, or 126 K (24%; +37 K) with graphite, against 86 K. Temperatures outside 50 to 650 °C count as those ends, and without graphite 9 of the 15 precursors didn't decompose below 650 °C. Most of the processes that grew the metal burn the ligands of Ru, Rh or Ir, and none confirms the model's growth from a chloride, or of a silicide or an aluminide. The model also missed our pass mark on published processes for Co, Cu, Ni, Pt, W and four nitrides, with no silicide or aluminide among them. They were listed beforehand, but the model was then changed after runs on closely related cycles, and a few weren't calculated. In rev-vdW-DF2 it grew the metal in 13 of 15 that did (7 if every adsorbate crowds every other, and 4 in RPBE), though two of those were only a Cu precursor's own decomposition. The count stayed at 13 until more of nitrogen's steps were added, which made it 14, but that came after these results had been seen, so the gain is no test. It grew the metal in just 2 of 12 more that had been set aside as poorer tests. It grew a conducting nitride in 2 of 10 that did, and only from 450 °C. Of 28 that gave an oxide, another nitride or nothing, it wrongly grew the conductor in 11 (4 with that crowding), and nothing in 14. With O₂ or O₃ as the only co-reactant, all 12 processes of Co, Cu, Ni and W really gave oxides, but it gave the metal in 7. It was off by a mean 122 K (23% of the absolute temperature; +89 K with its sign) in 11 lowest reported temperatures of growth, most of all on the nitrides, against 79 K for guessing their median. In 11 temperatures of decomposition, many only bounds and none on Cu or Ni, it was off by 264 K (51%; +264 K), or 135 K (26%; +84 K) with graphite, against 66 K. Those figures count as 650 °C the 2 that didn't grow below that, and the 7 that didn't decompose (1 with graphite)."], "members": [{"member": "Mo(110)", "note": "No temperature can be given in RPBE. The precursor's carbon has no sink in the model's main runs, so any that stays shuts the face, and limits the growth by assumption. A lack of deposition by the precursor alone, or a window's upper end, is therefore no sign that it's stable. In the other limit, if its carbon can also become graphite with no barrier, which may be too easy, the precursor alone first goes on depositing at 525 °C in rev-vdW-DF2. Only bare C atoms and chains become graphite, so any other fragments can jam the face, and delay that by over 100 K.", "rev-vdW-DF2": 798.0, "r²SCAN+rVV10": 848.0, "optB88-vdW": 798.0}, {"member": "Mo(111)", "note": "No temperature can be given in RPBE. Perhaps lower in optB88-vdW. With shared crowding, 323 K. The precursor's carbon has no sink in the model's main runs, so any that stays shuts the face, and limits the growth by assumption. A lack of deposition by the precursor alone, or a window's upper end, is therefore no sign that it's stable. In the other limit, if its carbon can also become graphite with no barrier, which may be too easy, the precursor alone first goes on depositing at 225 °C in rev-vdW-DF2. Only bare C atoms and chains become graphite, so any other fragments can jam the face, and delay that by over 100 K. Near or below the simulated amounts of N*, DFT's layers rebuild the face or react, so their saturation is unsure, and a real face may go on reacting.", "rev-vdW-DF2": 498.0, "r²SCAN+rVV10": 523.0, "optB88-vdW": 323.0}, {"member": "Mo(321)", "note": "No temperature can be given in RPBE. With shared crowding, 323 K. In the model all sites are alike, and each fragment and top has the best place that was found, so on this face every site can act as the step's edge, and the terraces have no paths of their own. The precursor's carbon has no sink in the model's main runs, so any that stays shuts the face, and limits the growth by assumption. A lack of deposition by the precursor alone, or a window's upper end, is therefore no sign that it's stable. In the other limit, if its carbon can also become graphite with no barrier, which may be too easy, the precursor alone first goes on depositing at 300 °C in rev-vdW-DF2. Only bare C atoms and chains become graphite, so any other fragments can jam the face, and delay that by over 100 K. Near or below the simulated amounts of C*, DFT's layers rebuild the face or react, so their saturation is unsure, and a real face may go on reacting.", "rev-vdW-DF2": 573.0, "r²SCAN+rVV10": 573.0, "optB88-vdW": 573.0}], "agreement": {"margin": 25.0, "all methods": {"on_each_member's_sign": {"agree": 3, "disagree": 0}, "on_each_pair's_order": {"agree": 3, "disagree": 0}}, "r²SCAN+rVV10 against rev-vdW-DF2": {"on_each_member's_sign": {"agree": 3, "disagree": 0}, "on_each_pair's_order": {"agree": 3, "disagree": 0}, "mean_difference": 25.0, "mean_absolute_difference_as_percent_of_the_mean_size": 4.0, "mean_absolute_difference_in_changes_between_members_as_percent_of_their_mean_size": 16.7}, "optB88-vdW against rev-vdW-DF2": {"on_each_member's_sign": {"agree": 3, "disagree": 0}, "on_each_pair's_order": {"agree": 3, "disagree": 0}, "mean_difference": -58.3, "mean_absolute_difference_as_percent_of_the_mean_size": 9.4, "mean_absolute_difference_in_changes_between_members_as_percent_of_their_mean_size": 58.3}}}, {"quantity": "the width of the film's window of self-limited growth up to 400 °C, in K (25 for each temperature in it)", "methods_and_checks": ["Our own mean-field simulations of thermal ALD on one face of the film, every 25 °C from 50 to 650 °C, with rate constants from plane-wave DFT: rev-vdW-DF2's structures and vibrations, and each functional's single points. Doses are 10 Pa of the precursor for 2 s and 100 Pa of each co-reactant for 10 s. optB88-vdW is close kin to rev-vdW-DF2, and RPBE has no dispersion, which can give a molecule a false barrier to landing. The model has only the film's own surface and buries free carbon only where a quantity says so, so it can miss the decomposition that ends a real window. It assumes that by-products never return, so that an uphill cycle can run, that a dose of Si or B limits itself, and that just one layer of a compound film can react in a cycle, and mixes freely. It also assumes that H and a co-reactant's own species don't crowd the precursor's, though in DFT's layers they do. Many windows rest on that, so a note gives rev-vdW-DF2's value with shared crowding where it differs. Each cycle has its own list of steps, whose choice can change a carbon-bearing precursor's growth hundreds of times, and decide whether there is any. A full layer can jam, since a step's products need their whole size in it, which can give a false lack of growth. Growth can be very sensitive to those sizes: making one residue 7% smaller cut one cycle's a hundredfold, and giving fragments that differ only in H their own sizes, in place of one, moved some onsets by over 200 K, in several functionals alike. Growth counts as the film's where it's near its composition, the precursor doesn't go on depositing with its residues, and no one foreign solid stays favoured, with over one atom a nm² of its foreign elements on the face, through all the doses (in unlimited growth, the precursor's) of the last cycle, or of most of the last ones where they swing. One usually is after some dose, so a real film may be impure. Growth doesn't count as self-limited where a longer dose of the precursor, or of a co-reactant with Al or Zn, was found to raise the deposit steeply, to several layers. All four functionals put every checked deposition from a halide, a carbonyl or RuO4 too far uphill, by about half of its enthalpy's mean size, so a lack of growth, or etching, may be false even where they agree. This model missed our pass mark against published processes (70% of each outcome right, and temperatures within 50 K, better than guessing their median and 75% in order). So did an earlier version, whose cases guided its changes. It ran at its own doses, on flat faces, and is fitted to no case, but wasn't built blind to any. Growth counted, self-limited or not, at any temperature that the paper tried, unless one foreign solid stayed favoured. The figures are rev-vdW-DF2's. Its new cases are too few for a pass. Of 6 processes that grew the metal, it grew it in 3, but all of those are just old cases with one more dose. In 6 that grew an oxide or a nitride, it grew no metal, but nothing else either. For 7 precursors, its temperatures of decomposition were a mean 219 K from the published ones (42% of the absolute temperature; +162 K with its sign), or 120 K (23%; +40 K) if their carbon can become graphite, against 85 K for guessing their median. Many of the published ones are only upper bounds, and one is disputed. On the old cases, which are no test of the changes, it grew the metal in 19 of the 24 that did (RPBE in 4, and rev-vdW-DF2 in 2 if every adsorbate crowds every other), and wrongly in 3 of the 11 that didn't. It was off by 78 K (16%; +58 K) in 18 lowest reported temperatures of growth, against 47 K for guessing, and by 267 K (50%; +255 K) in 8 of decomposition, or 126 K (24%; +37 K) with graphite, against 86 K. Temperatures outside 50 to 650 °C count as those ends, and without graphite 9 of the 15 precursors didn't decompose below 650 °C. Most of the processes that grew the metal burn the ligands of Ru, Rh or Ir, and none confirms the model's growth from a chloride, or of a silicide or an aluminide. The model also missed our pass mark on published processes for Co, Cu, Ni, Pt, W and four nitrides, with no silicide or aluminide among them. They were listed beforehand, but the model was then changed after runs on closely related cycles, and a few weren't calculated. In rev-vdW-DF2 it grew the metal in 13 of 15 that did (7 if every adsorbate crowds every other, and 4 in RPBE), though two of those were only a Cu precursor's own decomposition. The count stayed at 13 until more of nitrogen's steps were added, which made it 14, but that came after these results had been seen, so the gain is no test. It grew the metal in just 2 of 12 more that had been set aside as poorer tests. It grew a conducting nitride in 2 of 10 that did, and only from 450 °C. Of 28 that gave an oxide, another nitride or nothing, it wrongly grew the conductor in 11 (4 with that crowding), and nothing in 14. With O₂ or O₃ as the only co-reactant, all 12 processes of Co, Cu, Ni and W really gave oxides, but it gave the metal in 7. It was off by a mean 122 K (23% of the absolute temperature; +89 K with its sign) in 11 lowest reported temperatures of growth, most of all on the nitrides, against 79 K for guessing their median. In 11 temperatures of decomposition, many only bounds and none on Cu or Ni, it was off by 264 K (51%; +264 K), or 135 K (26%; +84 K) with graphite, against 66 K. Those figures count as 650 °C the 2 that didn't grow below that, and the 7 that didn't decompose (1 with graphite)."], "members": [{"member": "Mo(110)", "note": "The precursor's carbon has no sink in the model's main runs, so any that stays shuts the face, and limits the growth by assumption. A lack of deposition by the precursor alone, or a window's upper end, is therefore no sign that it's stable. In the other limit, if its carbon can also become graphite with no barrier, which may be too easy, the precursor alone first goes on depositing at 525 °C in rev-vdW-DF2. Only bare C atoms and chains become graphite, so any other fragments can jam the face, and delay that by over 100 K. Near or below the simulated amounts of O*, DFT's layers rebuild the face or react, so their saturation is unsure, and a real face may go on reacting.", "rev-vdW-DF2": 0.0, "r²SCAN+rVV10": 0.0, "optB88-vdW": 0.0, "RPBE": 0.0}, {"member": "Mo(111)", "note": "With shared crowding, 0 K. The precursor's own deposition leaves 0 K of rev-vdW-DF2's window if its carbon can also become graphite with no barrier. At 375 °C rev-vdW-DF2 favours solid MoC after Mo(N(CH3)2)4, by 0.30 eV an atom; and MoO2 after O3, by 1.54 eV an atom. The model keeps such atoms on top, for another dose to remove, so a real film may be less pure, or that solid. The precursor's carbon has no sink in the model's main runs, so any that stays shuts the face, and limits the growth by assumption. A lack of deposition by the precursor alone, or a window's upper end, is therefore no sign that it's stable. In the other limit, if its carbon can also become graphite with no barrier, which may be too easy, the precursor alone first goes on depositing at 225 °C in rev-vdW-DF2. Only bare C atoms and chains become graphite, so any other fragments can jam the face, and delay that by over 100 K. MoO3 leaves as fast as its vapour pressure in the model allows at 625 to 650 °C in rev-vdW-DF2; 300 to 375 °C in RPBE. That rate is an upper bound, and the pressure can be several powers of ten off, so any etching, onset or end of growth there is unsure. Up to 400 °C the film is etched as MoO3 in only some functionals (325 to 400 °C in RPBE), so that may be their error. At 325 °C that gas's vapour pressure is about 1e-17 Pa in rev-vdW-DF2, 1e-21 Pa in r²SCAN+rVV10, 1e-19 Pa in optB88-vdW and 1e-6 Pa in RPBE. Near or below the simulated amounts of N* and O*, DFT's layers rebuild the face or react, so their saturation is unsure, and a real face may go on reacting.", "rev-vdW-DF2": 75.0, "r²SCAN+rVV10": 50.0, "optB88-vdW": 50.0, "RPBE": 0.0}, {"member": "Mo(321)", "note": "With shared crowding, 0 K. The precursor's own deposition leaves 0 K of rev-vdW-DF2's window if its carbon can also become graphite with no barrier. At 375 °C rev-vdW-DF2 favours solid MoC after Mo(N(CH3)2)4, by 0.31 eV an atom; and MoO2 after O3, by 1.68 eV an atom; and MoO2 after H2, by 0.40 eV an atom. The model keeps such atoms on top, for another dose to remove, so a real film may be less pure, or that solid. In the model all sites are alike, and each fragment and top has the best place that was found, so on this face every site can act as the step's edge, and the terraces have no paths of their own. The precursor's carbon has no sink in the model's main runs, so any that stays shuts the face, and limits the growth by assumption. A lack of deposition by the precursor alone, or a window's upper end, is therefore no sign that it's stable. In the other limit, if its carbon can also become graphite with no barrier, which may be too easy, the precursor alone first goes on depositing at 300 °C in rev-vdW-DF2. Only bare C atoms and chains become graphite, so any other fragments can jam the face, and delay that by over 100 K. MoO3 leaves as fast as its vapour pressure in the model allows at 350 °C in RPBE. That rate is an upper bound, and the pressure can be several powers of ten off, so any etching, onset or end of growth there is unsure. Up to 400 °C the film is etched as MoO3 in only some functionals (350 °C in RPBE), so that may be their error. At 350 °C that gas's vapour pressure is about 1e-16 Pa in rev-vdW-DF2, 1e-20 Pa in r²SCAN+rVV10, 1e-17 Pa in optB88-vdW and 1e-5 Pa in RPBE. Near or below the simulated amounts of C* and O*, DFT's layers rebuild the face or react, so their saturation is unsure, and a real face may go on reacting.", "rev-vdW-DF2": 75.0, "r²SCAN+rVV10": 25.0, "optB88-vdW": 50.0, "RPBE": 0.0}], "agreement": {"margin": 25.0, "all methods but RPBE": {"on_each_member's_sign": {"agree": 1, "disagree": 0, "too_close_to_tell": 2}, "on_each_pair's_order": {"agree": 1, "disagree": 0, "too_close_to_tell": 2}}, "all methods": {"on_each_member's_sign": {"agree": 0, "disagree": 0, "too_close_to_tell": 3}, "on_each_pair's_order": {"agree": 0, "disagree": 0, "too_close_to_tell": 3}}, "r²SCAN+rVV10 against rev-vdW-DF2": {"on_each_member's_sign": {"agree": 1, "disagree": 0, "too_close_to_tell": 2}, "on_each_pair's_order": {"agree": 1, "disagree": 0, "too_close_to_tell": 2}, "mean_difference": -25.0, "mean_absolute_difference_as_percent_of_the_mean_size": 50.0, "mean_absolute_difference_in_changes_between_members_as_percent_of_their_mean_size": 66.7}, "optB88-vdW against rev-vdW-DF2": {"on_each_member's_sign": {"agree": 2, "disagree": 0, "too_close_to_tell": 1}, "on_each_pair's_order": {"agree": 2, "disagree": 0, "too_close_to_tell": 1}, "mean_difference": -16.7, "mean_absolute_difference_as_percent_of_the_mean_size": 33.3, "mean_absolute_difference_in_changes_between_members_as_percent_of_their_mean_size": 33.3}, "RPBE against rev-vdW-DF2": {"on_each_member's_sign": {"agree": 0, "disagree": 0, "too_close_to_tell": 3}, "on_each_pair's_order": {"agree": 0, "disagree": 0, "too_close_to_tell": 3}, "mean_difference": -50.0, "mean_absolute_difference_as_percent_of_the_mean_size": 100.0, "mean_absolute_difference_in_changes_between_members_as_percent_of_their_mean_size": 100.0}}}]}